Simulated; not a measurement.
{"film": "amorphous In–Ga–Zn oxide (In:Ga:Zn = 1:3:2)", "defect": "an added O₂ molecule", "series": "O₂ molecules in amorphous In–Ga–Zn oxide (In:Ga:Zn = 1:3:2), from site to site", "method": "Plane-wave PAW DFT in our DFT code, at the one k-point (¼, ¼, ¼) and at the film's own fixed lattice. r²SCAN found the structures, with the middle of a smooth cutoff at 330 eV in the searches and then at 540 eV. HSE06, DD-PBE0 and HISS are single points at those structures, at 510 eV. DD-PBE0 has 1/ε∞ = 0.294 of exact exchange, by the film's calculated ε∞, and HISS is a double range-separated hybrid. An even number of electrons was relaxed without spin, and then tested for a lower magnetic state in r²SCAN, but not in the hybrids. \"HSE06, relaxed\" is no single point, but has each structure converged again in HSE06. At each charge DFT relaxed starting structures about the site. Where a first round of those gave a form of the wanted sort, with an even number of electrons, a learned potential proposed more. The lowest form of that sort was taken, which needn't be the lowest in the cell. Where hops were searched, it then settled, step by step, into any lower minimum that it reaches with its charge kept, either over less than 0.2 eV or, if that minimum is no hop away, by a way no higher than its lowest hop. The film wasn't annealed about it. The two added O stay bonded: as a molecule at 0, a superoxide at −1 and a peroxide at −2. Unlike other even forms, the molecule was relaxed with spin, as a triplet, and has to keep at least 1.4 of its spin of 2 on its own atoms. Two separate added O may lie lower, and so may the charge −4, as two oxide ions. The first starts lay within about 3.5 Å of the chosen O, and were followed wherever they relaxed to. No dispersion correction was added, which would lower a molecule's energy in the film. Its turning and rattling are treated as harmonic vibrations, which is crude in a wide void. A hop moves the defect by over 1.5 Å, or changes which anions are bonded to each other. It keeps its charge all the way, and in r²SCAN has a barrier back of at least 0.15 eV. Ways on which the charge leaves for a band weren't aimed at, and don't count. A hop may only cross the void that it's in, and leaving that can take several times as much, so the lowest doesn't show how mobile it is. It starts beside its cell's widest void, so the barriers to leaving that are probably higher than those between narrower places. Only the triplet's moves to other voids were aimed at, and at most sites only to those in which the molecule has at least 1.6 of its spin. That shuts out narrow voids, and any where it shares its spin with the film's O. A way counts if it keeps 1.4 at every minimum, though it may have less at a saddle. Splitting, or bonding to the film's O as a singlet, may be easier. A hop's barrier is r²SCAN's highest saddle over the start, with no zero-point energy or correction for images. Where it has several, those within 0.1 eV of that one were tested too, and some lower ones, as where its prefactor is large. Its rate adds the waiting time over any of them that lengthens the wait by a quarter or more in some method. An untested one may still be the slowest. A rate is along that one way, and counts no time in any minimum but the start. A hop's end may fall further. A single hop may be undone, so these aren't the activation energies of diffusion. Climbing-image nudged elastic bands (NEBs) ran towards the likeliest neighbouring minima. A saddle was sought at each hump, and any that converged was relaxed down both sides, until saddles, or NEBs with no hump, joined the two ends, or a few rounds had run. The lowest hops found are given, with each sort of end in turn. Rates are from harmonic transition-state theory with quantum modes and no thermal expansion, times Skodje and Truhlar's tunnelling factor for a parabolic barrier. A prefactor is one saddle's rate divided by exp(−barrier/kT), so it includes the zero-point energy, which the barrier leaves out. Every method's rate has r²SCAN's prefactor, in which any other mode within 15 cm⁻¹ of zero counts as 15. The modes are the whole cell's, at the lower cutoff. Structures and charges are r²SCAN's. A way that was still unjoined after a few rounds of NEBs was dropped, unless those put it under every joined hop, in which case more were run. In, Ga and Zn count as bonded to O, F or N within 2.65, 2.35 and 2.5 Å, and to Cl within 0.35 more. Two anions are bonded within 2.1 Å, or 2.3 with Cl. A metal's count of O leaves out an added O₂. Its bond to O is broken or made if it passes that length by 0.15 Å on both sides.", "film's_making": "The film is modelled by 8 cubic, periodic and stoichiometric cells of 168 atoms, with no surface and no hydrogen of their own. A learned potential cooled each from a melt, at 10 K/ps from 1,900 to 700 K, at no pressure. r²SCAN relaxed the cells to zero pressure, though a cube keeps a shear stress of about 1 GPa, and aged them: it put a vacancy (neutral, and +2) or a proton at each O, or a hydride beside each metal atom, relaxed, undid that and relaxed again, and kept any form that was over 0.04 eV lower with no O–O or metal–metal bond. A wider search can still find lower ones. A sputtered or ALD film isn't made so, and its structure may differ.", "known_errors": "At 14 sites of seven such defects in two compositions, r²SCAN's search was repeated with about twice the starts and paths. Two, of F and Cl in an O's place, found lower starts and hadn't ended. Of the others' 14 lowest barriers, eight stayed within 0.05 eV, and six fell, by 3 to 23%, so a lower hop is often missed. Converged again in cells four times as large, in r²SCAN at the lower cutoff, 13 barriers moved by 0.06 eV (root mean square; 4% of their mean), and one of them by about 20%. Another, which moves 26 atoms, didn't converge there. At the same structures, 94 r²SCAN barriers, none of them O₂'s, differed in VASP by 0.05 eV (root mean square; 4% of their mean), and the oxide ion's by 9%. Against the RPA at the same structures, 131 barriers of F, Cl, N₂ and the oxide ion differed by 8% in r²SCAN, 4% in HSE06, 5% in DD-PBE0 and 14% in HISS (root mean squares, over their mean of 1.3 eV). These defects' prefactors weren't tested, and nor was the harmonic approximation.", "lab_check": "We know of no measured barrier or rate that is surely this defect's, so these values are unchecked.", "cell": {"atoms": "In12 Ga36 Zn24 O96", "side_Å": 12.84, "film's_density_g/cm³": 5.48}, "site": "cell 8, site 149, an O that was chosen beside its cell's widest void", "charges": [{"charge": "0", "start": {"it_is": "a triplet O₂ molecule", "bonds": ["O–O at 1.207 Å"], "its_anions": [{"atom": "O", "its_metals_(and_how_many_O_each_has)": "none", "Bader_charge_e": -0.08, "spin": 0.91}, {"atom": "O", "its_metals_(and_how_many_O_each_has)": "none", "Bader_charge_e": -0.02, "spin": 0.94}]}, "other_charges'_lowest_forms,_with_electrons_at_the_conduction_edge": {"−1": {"away_Å": 0.6, "over_this_start,_with_that_move_but_no_barrier_eV": {"r²SCAN": -0.89, "HSE06": -1.13, "DD-PBE0": -1.6, "HISS": -1.57, "HSE06, relaxed": -1.19}}, "−2": {"away_Å": 1.1, "over_this_start,_with_that_move_but_no_barrier_eV": {"r²SCAN": -1.46, "HSE06": -1.93, "DD-PBE0": -2.92, "HISS": -3.0, "HSE06, relaxed": -1.99}}}, "search": "24 relaxations at neighbouring places, 11 NEBs and 9 saddles, some of which may be the same", "hops": [{"hop": "O₂ moves to another place", "its_move_Å": 4.43, "saddles_on_the_way": 3, "film's_change": {"furthest_move": "O by 4.70 Å", "move_over_0.5_Å": "7 O, 4 Zn and 5 Ga", "bonds_broken": "1 In–O, 4 Ga–O and 4 Zn–O", "bonds_made": "3 Ga–O and 5 Zn–O"}, "saddle": {"its_unstable_mode_moves_most": "O", "bonds": ["O–O at 1.231 Å"], "its_anions": [{"atom": "O", "its_metals_(and_how_many_O_each_has)": "Zn at 2.40 Å (4 O)", "Bader_charge_e": -0.14, "spin": 0.83}, {"atom": "O", "its_metals_(and_how_many_O_each_has)": "none", "Bader_charge_e": -0.08, "spin": 0.89}], "moving_O's_metals": "Zn at 2.40 Å (4 O)", "atoms_within_3.5_Å_of_the_moving_O_xyz": "O 0.00 0.00 0.00; O -0.77 -0.17 -0.95; Zn 1.48 -1.21 -1.45; O 1.62 0.74 -1.66; Ga -2.05 0.81 1.13; O -1.50 2.05 -0.17; O -1.79 -1.02 1.51; O 0.05 -2.41 -0.93; Ga -0.87 -2.53 0.67; O 1.02 0.32 2.91; Ga 0.40 1.98 2.67; In 0.12 3.43 -0.30; Zn -2.38 1.68 -1.86; O -1.45 1.95 2.51", "imaginary_wavenumber_cm⁻¹": 52}, "end": {"it_is": "a triplet O₂ molecule", "bonds": ["O–O at 1.222 Å"], "its_anions": [{"atom": "O", "its_metals_(and_how_many_O_each_has)": "none", "Bader_charge_e": -0.11, "spin": 0.87}, {"atom": "O", "its_metals_(and_how_many_O_each_has)": "Zn at 2.25 Å (3 O)", "Bader_charge_e": -0.14, "spin": 0.79}]}, "end_over_the_start_eV": {"r²SCAN": 0.86, "HSE06": 1.02, "DD-PBE0": 1.04, "HISS": 1.04, "HSE06, relaxed": 0.99}, "barrier_eV": {"r²SCAN": 1.84, "HSE06": 1.93, "DD-PBE0": 1.93, "HISS": 1.96, "HSE06, relaxed": 1.92}, "barrier's_range_across_methods": {"eV": 0.11, "percent_of_their_mean": 6}, "zero-point_change_eV": 0.02, "rates": {"100 °C": {"prefactor_THz": 1.5, "log10_of_the_rate_per_second": {"r²SCAN": -12.7, "HSE06": -13.9, "DD-PBE0": -13.9, "HISS": -14.2, "HSE06, relaxed": -13.7}, "range_in_decades": 1.5}, "250 °C": {"prefactor_THz": 1.6, "log10_of_the_rate_per_second": {"r²SCAN": -5.5, "HSE06": -6.4, "DD-PBE0": -6.4, "HISS": -6.6, "HSE06, relaxed": -6.3}, "range_in_decades": 1.1}, "400 °C": {"prefactor_THz": 1.7, "log10_of_the_rate_per_second": {"r²SCAN": -1.6, "HSE06": -2.2, "DD-PBE0": -2.2, "HISS": -2.4, "HSE06, relaxed": -2.1}, "range_in_decades": 0.9}}, "notes": ["Much of the cell rearranges on the way, so its barrier and prefactor may depend strongly on the cell's size."]}], "notes": ["While its hops were searched, it settled 0.06 eV under the first search's lowest form, in r²SCAN, and they start from there.", "In r²SCAN, HSE06, DD-PBE0, HISS and relaxed HSE06, another charge's lowest form lies under the top of every hop that was found, so it may sooner change its charge in a film that has free electrons. Doing so in place may take more."]}], "note_on_the_runs": "A run of rough relaxations has up to four, with the time of all and the steps of the longest.", "run_times": ["rough r²SCAN relaxations of a search, in our DFT code, 6 runs (170 atoms): 647 to 3,513 s each on 8 vCPUs (AMD EPYC, Intel Xeon).", "rough r²SCAN bands, with their saddles and descents, in our DFT code, 11 runs (170 atoms): 234 to 8,592 s each on 8 vCPUs (AMD EPYC, Intel Xeon).", "r²SCAN saddle search and single point, in our DFT code (170 atoms): 424 s on 16 vCPUs (AMD EPYC).", "single points in HSE06, DD-PBE0, HISS, with the search for lower states, in our DFT code, 2 runs (170 atoms): 223 to 253 s each on one H100.", "HSE06 saddle search and single point, in our DFT code (170 atoms): 3,608 s on 32 vCPUs (Intel Xeon).", "r²SCAN relaxation and single point, in our DFT code (170 atoms): 417 s on 16 vCPUs (AMD EPYC).", "HSE06 relaxation and single point, in our DFT code (170 atoms): 79 s on one H100.", "the whole cell's rough r²SCAN force constants, by finite differences, in our DFT code, 2 runs (170 atoms): 332 to 381 s each on one H100."]}